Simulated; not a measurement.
{"formula": "BaY2Rh9", "space_group": "R-3m", "property": "plasma frequency and Fermi velocity", "method": {"name": "r²SCAN", "program": "The DFT code and BoltzTraP2 26.3.1", "known_error": "In our tests on 28 metals, its plasma frequencies missed the measured ones by 13% in the median and were mostly too high, most of all in the magnets Fe and FeSn, at 1.7 and 2.6 times the measured."}, "notes": ["BoltzTraP2 interpolated the bands from 728 irreducible k-points. The sums over the Fermi surface are at 300 K, without spin–orbit coupling. The plasma frequency is Drude's, unscreened. All electrons are taken to have one mean free path λ, which isn't calculated. Correlations that make electrons heavier are left out."], "values": {"plasma_frequency_eV": 3.5, "rms_fermi_velocity_1e5_m_per_s": 3.0, "resistivity_times_mean_free_path_1e-16_ohm_m2": 13.1, "lowest_plasma_frequency_eV": 3.19, "highest_plasma_frequency_eV": 3.64, "resistivity_times_mean_free_path_along_best_axis_1e-16_ohm_m2": 12.8, "resistivity_times_mean_free_path_along_worst_axis_1e-16_ohm_m2": 13.9}, "structure": {"cell": {"a": 5.312, "c": 26.031}, "sites": [["Ba", "3a", 0, 0, 0], ["Y", "6c", 0, 0, 0.1389], ["Rh", "3b", 0, 0, 0.5], ["Rh", "6c", 0, 0, 0.3327], ["Rh", "18h", 0.1667, 0.8333, 0.2493]], "relaxed_in": "r²SCAN", "starting_structure": "a guess, made by putting other elements into a known structure and scaling its cell"}, "ground_state": {"method": "r²SCAN", "program": "dft", "energy_above_hull_meV_per_atom": 27, "magnetic_order": "none"}, "notes_on_the_results": {"notes": ["The plasma frequency is 3.64 eV in the ab plane and 3.19 along c, with a root mean square of 3.50. On their own k-mesh, these sums have 0.92 states per eV and atom at the Fermi level.", "The resistivity times λ is 12.8 × 10⁻¹⁶ Ω m² in the ab plane and 13.9 along c, with a harmonic mean of 13.1."]}, "run_times": {"this_property": ["r²SCAN single point with band energies (12 atoms, 256 k-points, bands at 48 k-points): 25 s on 4 vCPUs (AMD EPYC).", "r²SCAN single point with band energies, 6 runs (12 atoms, 256 k-points): from 13 s (bands at 132 k-points) to 33 s (bands at 728 k-points) on 16 vCPUs (AMD EPYC), summing to 2.4 min.", "BoltzTraP2, band interpolation and Boltzmann transport, 4 runs (12 atoms, 10 bands): from 4 s (48 irreducible k-points) to 6 s (728 irreducible k-points) on 4 vCPUs (AMD EPYC), summing to 19 s.", "Together these used 41 vCPU-minutes."]}}